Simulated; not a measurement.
{"reaction": "Pt(CH3)2(CO)2 + N2O → PtO(CH3)2(CO)2 + N2", "what": "Oxidation in the gas: N2O gives its O to the metal.", "about": "One reaction of two uncharged molecules in the gas. The first is a precursor for atomic layer or chemical vapour deposition, a fragment of one or the product of its earlier exchanges, and the other a co-reactant, etchant, by-product or radical that it may meet. Such reactions run where doses overlap, and are only analogues of those on a surface. The reaction was listed by rule, so the same pair may react faster in another way, and its molecules may never have been made. Each is taken as a monomer, though some, such as BH3 and many of Al's, dimerise. Formulas show which atoms are joined, and no multiple bonds.", "method": {"program": "PySCF 2.15.1, in Gaussian basis sets with density fitting. Elements beyond Kr have scalar-relativistic core potentials, and lighter ones no relativity.", "search": "The learned potential OrbMol-v2 searched each molecule's shapes, conformers and spins. It sought the path from random guesses with the bonds half made, and by drawing the free molecules together, and followed each saddle down on both sides. Isomers of one complex are taken to interconvert freely.", "structures": "The lowest few forms of each molecule and the lowest path's saddles were relaxed in ωB97X-D3(BJ), in def2-TZVP with def2-SVP on C and H. So were that path's intermediates, and the reactants' complex and the deepest one where the potential binds them by over 34 kJ/mol, in one whole spin. That functional also gave the harmonic vibrations (by finite differences), the dipoles, the Mayer bond orders and the Hirshfeld charges, whose free atoms are spherical, spin-restricted Hartree–Fock ones.", "energies": "Single points on those structures in def2-TZVPD, with no counterpoise correction. ωB97M-V is the main method, and each molecule has the spin that is lowest in it. Open shells are unrestricted, and so is a singlet saddle, pair's complex or molecule with a partly filled d shell, where ωB97X-D3(BJ) finds that lower. Those states were tested for stability only in that functional, from which the others start. The d⁰ molecules of Cr, Ru and Os were tested too, unless a doubt says otherwise, but are taken as open shells only where all four functionals prefer that by 8 kJ/mol or more, since exact exchange favours it. Other singlet molecules are restricted and untested. r²SCAN has no exact exchange, and usually puts barriers too low. Spin–orbit coupling is left out, but for the levels of free O, OH and halogen atoms, which are from separate first-order PBE0 runs in our DFT code.", "CCSD(T)": "On restricted Hartree–Fock orbitals with a frozen core, in def2-TZVPP, plus MP2's change on going to def2-QZVPP. It isn't extrapolated to a complete basis. Transition metals' outer s and p shells, and the d shells of Ga to Br and In to I, are correlated in these valence bases with no counterpoise correction, which overbinds their saddles and complexes (by up to 26 kJ/mol, or 39%, in a few tests in MP2).", "thermal_terms": "Ideal gases at 1 bar, of rigid rotors with unscaled harmonic vibrations, each in one conformer. The entropy of modes under about 100 cm⁻¹ is damped by Grimme's formula. All the methods share these terms.", "rates": "Transition-state theory from the free reactants over each saddle, with Eckart's tunnelling. That is in series with their meeting, as hard spheres 5 Å across, and with the products' parting, by detailed balance with such a meeting (or for a single product, with its falling apart at kT/h). They're forward rates, in the limit of high pressure, with any complex in a steady state. An error of 10 kJ/mol changes one eightfold at 300 °C. The shared entropies' error can be tenfold too, and isn't in the spread."}, "known_errors": ["Against measurements on small molecules, ωB97M-V missed three of our five marks. Its reaction enthalpies are off by 7 kJ/mol on average (8%) in 27 cases with no transition metal, which passed, and by 20 (24%) in 14 with one, which missed. Its 16 rates of abstraction are off threefold on average, which passed. Its 12 other rates are off twentyfold, and their changes between like cases by 106%, which missed. The worst are its only two of transition metals: Ti(NMe2)4 with NH3 is ten million times too slow, for no known reason, and Fe(CO)4 with H2, which changes spin, 20,000 times too fast. Its 20 activation energies are off by 7 kJ/mol (42%), which missed. In that order CCSD(T), which lacks that Ti case, is off by 6%, 16%, elevenfold, eightfold and 21%. Four more cases have no calculated rate. Nearly all the rates are of silanes and germanes, and none is of Mo, W, Ru, Rh or Ir, nor of an exchange between centres, a silylation, an addition to an oxo or a transfer of O.", "In 47 random cases with a rate, most of them small, a separate search from other random starts gave one over ten times higher in 1 (2%), by 300,000 times, and over ten times lower in 2.", "DFT refines only the potential's lowest saddle for a stage, unless that fails. "], "molecules": {"Pt(CH3)2(CO)2": {"spin": "singlet", "charges_e": ["Pt +0.27"], "dipole_D": 1.46, "symmetry_number": 2}, "N2O": {"spin": "singlet", "reacting_bonds": ["N–O 1.18 Å, order 1.74"], "charges_e": ["N +0.22"], "dipole_D": 0.16, "symmetry_number": 1}, "PtO(CH3)2(CO)2": {"spin": "singlet", "reacting_bonds": ["Pt–O 1.82 Å, order 1.32"], "charges_e": ["Pt +0.49"], "dipole_D": 4.4, "symmetry_number": 1}, "N2": {"spin": "singlet", "dipole_D": 0.0, "symmetry_number": 2}}, "reaction_enthalpy_at_298_K_kJ_mol": {"ωB97M-V": 64.8, "PW6B95-D3(BJ)": 74.4, "PBE0-D3(BJ)": 93.2, "r²SCAN-D4": 65.3, "CCSD(T)": 22.6, "range": "70.6 kJ/mol, 110% of their mean size", "signs": "agree"}, "of_which_zero_point_kJ_mol": -6.7, "reaction_entropy_at_298_K_J_mol_K": 4.9, "ωB97M-V_reaction_free_energy_at_1_bar_kJ_mol": {"100 °C": 62.9, "200 °C": 62.2, "300 °C": 61.3, "400 °C": 60.3}, "paths": [{"whole_spin": "singlet", "tries": 456, "path": "The lowest found. A lower one may exist.", "stages": [{"saddle_between": "the reactants' complex and the products' complex, by descents on the potential, whose saddle is like this one", "imaginary_mode_cm-1": "566i", "enthalpy_over_the_free_reactants_at_298_K_kJ_mol": {"ωB97M-V": 214.1, "PW6B95-D3(BJ)": 225.2, "PBE0-D3(BJ)": 240.9, "r²SCAN-D4": 218.9, "CCSD(T)": 201.1, "range": "39.8 kJ/mol, 18% of their mean size", "signs": "agree"}, "of_which_zero_point_kJ_mol": -9.3, "entropy_at_298_K_J_mol_K": -123.8, "parting": ["N–O 1.75 Å, order 0.39"], "forming": ["Pt–O 2.20 Å, order 0.58"], "charge_on_the_first_reactants_atoms_e": 0.24, "structure_Å": "Pt 0.00 0.00 0.00; C -0.72 -0.68 -1.82; H -1.79 -0.49 -1.98; H -0.16 -0.18 -2.63; H -0.54 -1.76 -1.89; C 1.86 -0.27 -0.87; H 2.07 0.64 -1.46; H 1.86 -1.13 -1.55; H 2.68 -0.40 -0.14; C 0.92 0.68 1.62; O 1.51 1.11 2.49; C -1.88 0.26 0.58; O -2.97 0.45 0.83; N -0.08 4.57 -1.93; N -0.16 3.74 -1.21; O -0.12 2.12 -0.55"}]}], "rates": {"°C": [100, 200, 300, 400], "log10_rate_constant_cm3_per_molecule_and_s": {"ωB97M-V": [-42.9, -36.5, -32.3, -29.4], "PW6B95-D3(BJ)": [-44.4, -37.7, -33.3, -30.2], "PBE0-D3(BJ)": [-46.6, -39.5, -34.8, -31.4], "r²SCAN-D4": [-43.6, -37.0, -32.8, -29.7], "CCSD(T)": [-41.1, -35.1, -31.1, -28.3], "range": [5.5, 4.4, 3.7, 3.1]}, "ωB97M-V_log10_chance_per_collision": [-33.4, -27.1, -23.0, -20.0], "ωB97M-V_limited_at_300_°C_by": "a saddle", "ωB97M-V_tunnelling_factor_at_the_highest_saddle": [1.2, 1.1, 1.1, 1.1]}, "doubts": ["N2O's saddles are easily missed. In 49 such reactions of carbonyls, half as many tries again raised three rates (6%) by two to six powers of ten, so a far faster path may exist.", "Some of these results are doubtful; see the notes after them."], "notes_on_the_results": {"doubts": ["In ωB97X-D3(BJ) PtO(CH3)2(CO)2 has a singlet form at least 294 kJ/mol lower, in which a new C–O bond has formed and a ligand has left the Pt, so it may not last."]}, "run_times": ["search over shapes, conformers and spins, with the learned potential OrbMol-v2, 4 runs (2 to 14 atoms): 12 to 99 s each on 4 vCPUs (AMD EPYC, Intel Xeon).", "ωB97X-D3(BJ) relaxations and vibrations, and single points in four functionals, in PySCF, 2 runs (13 to 14 atoms): 477 to 2,787 s each on 8 vCPUs (AMD EPYC, Intel Xeon).", "ωB97X-D3(BJ) relaxations and vibrations, and single points in four functionals, in PySCF, 2 runs (2 to 3 atoms): 9 to 39 s each on 4 vCPUs (AMD EPYC).", "search for a reaction's path, with the learned potential OrbMol-v2, 3 runs (16 atoms): 875 to 997 s each on 16 vCPUs (AMD EPYC).", "ωB97X-D3(BJ) saddle search and vibrations, and single points in four functionals, in PySCF (16 atoms): 1,579 s on 8 vCPUs (AMD EPYC).", "CCSD(T) in a triple-zeta basis, and MP2 in that and a quadruple-zeta one, in PySCF, 2 runs (14 to 16 atoms): 2,264 to 5,595 s each on 32 vCPUs (AMD EPYC).", "CCSD(T) in a triple-zeta basis, and MP2 in that and a quadruple-zeta one, in PySCF (13 atoms): 2,012 s on 16 vCPUs (Intel Xeon).", "CCSD(T) in a triple-zeta basis, and MP2 in that and a quadruple-zeta one, in PySCF, 2 runs (2 to 3 atoms): 11 to 19 s each on 4 vCPUs (AMD EPYC)."]}